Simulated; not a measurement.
{"material": "P-4m2 AlGaAs₂(100) [zincblende (110)] on Fm-3m CrN(100)", "family": "junctions of semiconductors and insulators", "design": {"substrate": "CrN", "film": "AlGaAs2", "fit": 1}, "method": "One abrupt interface between two stoichiometric slabs in vacuum, at 0 K, with the film strained to the substrate. Indices are on the axes of each space group's standard setting. Each crystal was relaxed beforehand in r²SCAN+rVV10 in VASP. The learned potential PET-MAD ranked its faces and endings, and with D3 chose the arrangement, and but for magnetic metals and some other magnets set the film's thinning and inner displacements and each slab's far face, which DFT holds as they are. r²SCAN+rVV10 in our DFT code (PAW, 480 eV, dipole correction) relaxed up to 6 Å on each side of the interface, and the same atoms of each slab alone, for up to three pairs of endings. The values are those of the pair with the highest work of separation less the cost of its two cuts, which is the potential's less what the bare slabs gain in DFT. Band edges are those of the unstrained bulk crystals in HSE06, plus any spin–orbit shift from r²SCAN in VASP, lined up by the atoms' potentials in each slab's middle, and followed to the interface along any field there.", "check_against_measurements": {"summary": "The valence offsets were compared with published measurements on 103 pairs, whatever face was measured, and the conduction offsets on 40, many of them derived from measured gaps. They were 0.91 and 0.93 eV off (root mean square). Half of the valence offsets were within 0.38 eV, but 19 missed by over 1 eV, and the worst by 3.9 eV. Sorted afterwards, those with a face that is said to be made neutral by a partly filled plane, or with a warning of a field, did no better than predicting no change, and those with a gap of over 6 eV were about 1.2 eV off. The work and the dipole are unchecked. About a fifth of the library was added after this comparison: most of its magnets, ordered alloys and semimetals, every crystal of over 24 atoms, and those with Pr, Nd or a noble gas.", "properties": {"valence offset": {"bar": "missed, with a mean error in a change of 0.92 eV, against a bar of 0.35 and 1.76 for predicting no change", "least_change_taken_as_resolved": "0.95 eV"}, "conduction offset": {"bar": "missed, with a mean error in a change of 0.70 eV, against a bar of 0.35 and 1.42 for predicting no change", "least_change_taken_as_resolved": "0.95 eV"}}}, "known_limit": "Our DFT code often warns that a k-mesh, which is shifted off Γ, lacks the crystal's symmetry. For 107 bulk crystals with that warning, the HSE06 gaps were within 0.1 eV of VASP's. Its effect on the slabs is untested.", "warnings": ["Real CrN has another antiferromagnetic order than this one.", "HSE06 can miss a magnet's gap by over 1 eV. It makes those of iron(III)'s and chromium(III)'s oxides too wide, and those of manganese(II)'s compounds too narrow.", "Under this face, AlGaAs₂'s ordered cell has planes with unlike shares of Ga and Al, where a random alloy's are alike. So its bare levels and the values belong to this ordering and ending, and needn't be the alloy's.", "AlGaAs₂ is a small ordered cell, which stands for a crystal whose mixed atoms are usually disordered. Its gap and band edges may differ from a random one's by a few tenths of an eV.", "Nothing tests how far the two crystals would react in time, or whether this interface could be grown. Other faces, endings or oxygen contents can give very different values."], "caution": "Some of these results are doubtful; see the notes after them.", "substrate": {"formula": "CrN", "space_group": "Fm-3m", "lattice_lengths_A": [4.15, 4.15, 4.15], "face": "(100)", "cells_in_the_ending": 1, "outer_planes_before_relaxing": "Cr₂N₂, Cr₂N₂ at 2.1 Å", "on_the_relaxed_bare_face": "each element's outermost atom lies at a depth of 0.0 Å for N and 0.1 Å for Cr", "space_group_note": "The group is that without the spins. The cell was relaxed in a magnetic order of lower symmetry.", "hse06_gap_eV": 1.62, "r2scan_rvv10_gap_without_spin_orbit_coupling_eV": 0.29, "spin_orbit_coupling_included": false, "bare_ionisation_energy_eV": 4.92, "bare_electron_affinity_eV": 3.3}, "film": {"formula": "AlGaAs2", "space_group": "P-4m2", "lattice_lengths_A": [3.996, 3.996, 5.672], "face": "(100)", "cells_in_the_ending": 1, "outer_planes_before_relaxing": "AlAs, GaAs at 2.0 Å", "on_the_relaxed_bare_face": "each element's outermost atom lies at a depth of 0.0 Å for As, 0.7 Å for Al and 2.1 Å for Ga", "note": "The lattice lengths are the unstrained crystal's, and the bare levels the strained film's.", "hse06_gap_eV": 1.75, "r2scan_rvv10_gap_without_spin_orbit_coupling_eV": 1.46, "spin_orbit_coupling_included": true, "bare_ionisation_energy_eV": 5.44, "bare_electron_affinity_eV": 3.69}, "fit": "3 cells of AlGaAs₂(100) on 4 of CrN(100), with [001] along [01-1], in 68.8 Å² and 248 atoms; the film is strained by +1.7% and −0.4% in the plane and −0.5% along its normal", "values": {"valence_offset_eV": 0.59, "conduction_offset_eV": 0.73, "work_of_separation_J_per_m2": 1.05, "shortest_distance_across_A": 1.95, "interface_dipole_eV": 1.11, "alignment": "staggered (type II), with the lower conduction edge in CrN and the higher valence edge in AlGaAs₂"}, "standard_errors": {"work_of_separation_J_per_m2": 0.18, "valence_offset_eV": 0.34, "conduction_offset_eV": 0.34, "interface_dipole_eV": 0.29, "shortest_distance_across_A": 0.31}, "definitions": {"valence_offset_eV": "The film's valence edge less the substrate's.", "conduction_offset_eV": "The film's conduction edge less the substrate's.", "work_of_separation_J_per_m2": "The energy to part the interface into two relaxed slabs, with the film still strained.", "shortest_distance_across_A": "The shortest distance between an atom of the substrate and one of the film.", "interface_dipole_eV": "How far joining raises the film's levels against the substrate's, from where a common vacuum level puts them.", "standard_errors": "Rough allowances for tied endings, a field in a slab, charge in r²SCAN's bands or a semimetal's gap on the k-mesh. They aren't statistical, and leave out the method's own error."}, "search": ["the learned potential PET-MAD, with D3's dispersion, relaxed 32 placings of 2 pairs of endings, and has a work of separation of 0.41 J/m² for this one", "CrN ends, before relaxing and in one cell of its face, in Cr₂N₂, Cr₂N₂ at 2.1 Å", "AlGaAs₂ ends, before relaxing and in one cell of its face, in AlAs, GaAs at 2.0 Å", "AlGaAs₂'s indices are on its ordered cell's axes, and its (100) is the (110) face of its parent zincblende", "the potential has no spin, and was given Al in place of Cr", "in the search, magnetic CrN kept its bulk's structure throughout"], "other_endings": ["in the same DFT with AlGaAs₂ ending in GaAs, AlAs at 2.0 Å, which ranks 0.36 J/m² behind: valence offset −0.09 eV, conduction offset +0.04 eV, dipole +0.54 eV and work of separation 0.69 J/m², with a bare ionisation energy of 5.55 eV for AlGaAs₂ and As–Cr nearest across (its joined cell's furthest atom, of Ga, moved 0.50 Å; less sure, for next to no gap in the joined cell and an unsettled relaxation)", "another pair of endings ties with the first, in this ranking or in the potential's alone, so its values could have come first"], "bonding": "shortest distance across 1.95 Å (Al–N, the film's atom first); contacts within 1.17 times their covalent radii and 0.7 Å of both atoms' shortest: Al–N 2.9 per nm² at 1.95 Å, As–Cr 4.4 per nm² at 2.49–2.56 Å, Al–Cr 2.9 per nm² at 2.89–2.94 Å", "magnetism": ["bulk CrN is antiferromagnetic, with 2.8 µB on Cr, which came lowest from 3 collinear starts in VASP's r²SCAN before it was relaxed, by 23 meV for each magnetic atom; longer and non-collinear orders weren't tried, and the real crystal's may differ", "in our DFT code's spheres, which differ from VASP's, its magnetic atoms nearest the interface have 2.2 to 2.4 µB on Cr, against 2.3 µB on Cr at the bare face; inside the slab they have 2.3 to 2.4 µB on Cr", "CrN's cells are counted as magnetic ones, and its slab's moments needn't cancel", "with spins started as in the bulk, the joined cell has 0.1 µB, and its parts 0.0"], "moments_of_the_structures_atoms_bohr_magnetons": [2.42, -0.0, -2.42, 0.0, 2.35, 0.04, -2.35, -0.04, 2.37, -0.0, -2.36, 0.0, 2.36, -0.0, -2.36, 0.0, 2.37, 0.0, -2.36, -0.0, 2.36, -0.0, -2.36, -0.0, 2.37, -0.0, -2.37, -0.0, 2.32, 0.0, -2.32, -0.0, 2.34, 0.0, -2.35, -0.02, 2.27, -0.04, -2.25, -0.0, 2.39, -0.02, -2.36, 0.0, 2.42, -0.0, -2.42, 0.0, 2.35, 0.04, -2.35, -0.04, 2.37, -0.0, -2.37, 0.0, 2.36, -0.0, -2.36, 0.0, 2.36, -0.0, -2.36, -0.0, 2.36, -0.0, -2.36, -0.0, 2.37, 0.0, -2.37, 0.0, 2.34, -0.0, -2.37, 0.0, 2.35, -0.02, -2.36, -0.01, 2.35, -0.04, -2.27, 0.0, 2.25, 0.02, -2.33, 0.0, 2.42, -0.0, -2.42, 0.0, 2.35, 0.04, -2.35, -0.04, 2.37, -0.0, -2.36, 0.0, 2.36, -0.0, -2.36, 0.0, 2.37, -0.0, -2.36, -0.0, 2.36, -0.0, -2.36, -0.0, 2.37, 0.0, -2.37, 0.0, 2.34, -0.0, -2.37, -0.0, 2.34, -0.02, -2.34, -0.01, 2.35, -0.04, -2.27, -0.0, 2.32, 0.01, -2.4, 0.0, 2.42, -0.0, -2.42, 0.0, 2.35, 0.04, -2.35, -0.04, 2.37, -0.0, -2.37, 0.0, 2.36, -0.0, -2.36, 0.0, 2.36, 0.0, -2.36, -0.0, 2.36, 0.0, -2.36, -0.0, 2.37, -0.0, -2.36, -0.0, 2.32, 0.0, -2.32, -0.01, 2.33, 0.0, -2.32, -0.02, 2.26, -0.03, -2.24, 0.01, 2.23, -0.03, -2.33, -0.0, -0.0, -0.0, -0.0, -0.0, 0.0, -0.0, -0.0, -0.0, 0.0, -0.0, -0.0, 0.0, 0.0, -0.0, -0.0, 0.0, 0.0, -0.0, -0.0, 0.0, 0.0, -0.01, -0.0, 0.03, 0.0, -0.0, -0.0, 0.0, 0.0, -0.0, -0.0, 0.0, 0.0, -0.0, -0.0, 0.0, 0.0, -0.0, -0.0, 0.0, 0.0, -0.0, -0.0, 0.0, 0.0, -0.01, -0.0, 0.03, -0.0, -0.0, 0.0, -0.0, 0.0, -0.0, 0.0, -0.0, 0.0, -0.0, 0.0, 0.0, 0.0, 0.0, 0.0, 0.0, 0.0, 0.0, 0.0, 0.0, 0.0, 0.01, 0.05, 0.02], "structure": {"cell_A": [[0.0, 5.765, 0.0], [-11.941, 0.0, 0.0], [0.0, 0.0, 60.48]], "symbols": "Cr N Cr N Cr N Cr N Cr N Cr N Cr N Cr N Cr N Cr N Cr N Cr N Cr N Cr N Cr N Cr N Cr N Cr N Cr N Cr N Cr N Cr N Cr N Cr N Cr N Cr N Cr N Cr N Cr N Cr N Cr N Cr N Cr N Cr N Cr N Cr N Cr N Cr N Cr N Cr N Cr N Cr N Cr N Cr N Cr N Cr N Cr N Cr N Cr N Cr N Cr N Cr N Cr N Cr N Cr N Cr N Cr N Cr N Cr N Cr N Cr N Cr N Cr N Cr N Cr N Cr N Cr N Cr N Cr N Cr N Cr N Cr N Cr N Cr N Cr N Cr N Cr N Cr N Cr N Cr N Cr N Cr N Cr N Cr N Cr N Cr N Cr N Cr N Ga As Al As Ga As Al As Ga As Al As Ga As Al As Ga As Al As Ga As Al As Ga As Al As Ga As Al As Ga As Al As Ga As Al As Ga As Al As Ga As Al As Ga As Al As Ga As Al As Ga As Al As Ga As Al As Ga As Al As Ga As Al As", "substrate_atoms": 176, "positions_from_the_learned_potential_A": [[-5.97, 1.84, 7.28], [-7.46, 3.28, 7.28], [-5.97, 4.72, 7.28], [-7.46, 0.4, 7.28], [-7.46, 3.38, 9.36], [-5.97, 4.83, 9.36], [-7.46, 0.5, 9.36], [-5.97, 1.94, 9.36], [-5.97, 4.93, 11.43], [-7.46, 0.61, 11.43], [-5.97, 2.05, 11.43], [-7.46, 3.49, 11.43], [-7.46, 0.71, 13.5], [-5.97, 2.15, 13.5], [-7.46, 3.59, 13.5], [-5.97, 5.03, 13.5], [-5.97, 2.26, 15.57], [-7.46, 3.7, 15.57], [-5.97, 5.14, 15.57], [-7.46, 0.82, 15.57], [-7.46, 3.8, 17.64], [-5.97, 5.24, 17.64], [-7.46, 0.92, 17.64], [-5.97, 2.36, 17.64], [-5.97, 5.35, 19.72], [-7.46, 1.02, 19.72], [-5.97, 2.47, 19.72], [-7.46, 3.91, 19.72], [-7.46, 1.13, 21.79], [-5.97, 2.57, 21.79], [-7.46, 4.01, 21.79], [-5.97, 5.45, 21.79], [-5.97, 2.67, 23.86], [-7.46, 4.12, 23.86], [-5.97, 5.56, 23.86], [-7.46, 1.23, 23.86], [-7.46, 4.22, 25.93], [-5.97, 5.66, 25.93], [-7.46, 1.34, 25.93], [-5.97, 2.78, 25.93], [-8.96, -0.0, 28.01], [-7.46, 1.44, 28.01], [-8.96, 2.88, 28.01], [-7.46, 4.32, 28.01], [-2.99, 1.84, 7.28], [-4.48, 3.28, 7.28], [-2.99, 4.72, 7.28], [-4.48, 0.4, 7.28], [-4.48, 3.38, 9.36], [-2.99, 4.83, 9.36], [-4.48, 0.5, 9.36], [-2.99, 1.94, 9.36], [-2.99, 4.93, 11.43], [-4.48, 0.61, 11.43], [-2.99, 2.05, 11.43], [-4.48, 3.49, 11.43], [-4.48, 0.71, 13.5], [-2.99, 2.15, 13.5], [-4.48, 3.59, 13.5], [-2.99, 5.03, 13.5], [-2.99, 2.26, 15.57], [-4.48, 3.7, 15.57], [-2.99, 5.14, 15.57], [-4.48, 0.82, 15.57], [-4.48, 3.8, 17.64], [-2.99, 5.24, 17.64], [-4.48, 0.92, 17.64], [-2.99, 2.36, 17.64], [-2.99, 5.35, 19.72], [-4.48, 1.02, 19.72], [-2.99, 2.47, 19.72], [-4.48, 3.91, 19.72], [-4.48, 1.13, 21.79], [-2.99, 2.57, 21.79], [-4.48, 4.01, 21.79], [-2.99, 5.45, 21.79], [-2.99, 2.67, 23.86], [-4.48, 4.12, 23.86], [-2.99, 5.56, 23.86], [-4.48, 1.23, 23.86], [-4.48, 4.22, 25.93], [-2.99, 5.66, 25.93], [-4.48, 1.34, 25.93], [-2.99, 2.78, 25.93], [-5.97, -0.0, 28.01], [-4.48, 1.44, 28.01], [-5.97, 2.88, 28.01], [-4.48, 4.32, 28.01], [-0.0, 1.84, 7.28], [-1.49, 3.28, 7.28], [-0.0, 4.72, 7.28], [-1.49, 0.4, 7.28], [-1.49, 3.38, 9.36], [-0.0, 4.83, 9.36], [-1.49, 0.5, 9.36], [-0.0, 1.94, 9.36], [-0.0, 4.93, 11.43], [-1.49, 0.61, 11.43], [-0.0, 2.05, 11.43], [-1.49, 3.49, 11.43], [-1.49, 0.71, 13.5], [-0.0, 2.15, 13.5], [-1.49, 3.59, 13.5], [-0.0, 5.03, 13.5], [-0.0, 2.26, 15.57], [-1.49, 3.7, 15.57], [-0.0, 5.14, 15.57], [-1.49, 0.82, 15.57], [-1.49, 3.8, 17.64], [-0.0, 5.24, 17.64], [-1.49, 0.92, 17.64], [-0.0, 2.36, 17.64], [-0.0, 5.35, 19.72], [-1.49, 1.02, 19.72], [-0.0, 2.47, 19.72], [-1.49, 3.91, 19.72], [-1.49, 1.13, 21.79], [-0.0, 2.57, 21.79], [-1.49, 4.01, 21.79], [-0.0, 5.45, 21.79], [-0.0, 2.67, 23.86], [-1.49, 4.12, 23.86], [-0.0, 5.56, 23.86], [-1.49, 1.23, 23.86], [-1.49, 4.22, 25.93], [0.0, 5.66, 25.93], [-1.49, 1.34, 25.93], [-0.0, 2.78, 25.93], [-2.99, -0.0, 28.01], [-1.49, 1.44, 28.01], [-2.99, 2.88, 28.01], [-1.49, 4.32, 28.01], [-8.96, 1.84, 7.28], [-10.45, 3.28, 7.28], [-8.96, 4.72, 7.28], [-10.45, 0.4, 7.28], [-10.45, 3.38, 9.36], [-8.96, 4.83, 9.36], [-10.45, 0.5, 9.36], [-8.96, 1.94, 9.36], [-8.96, 4.93, 11.43], [-10.45, 0.61, 11.43], [-8.96, 2.05, 11.43], [-10.45, 3.49, 11.43], [-10.45, 0.71, 13.5], [-8.96, 2.15, 13.5], [-10.45, 3.59, 13.5], [-8.96, 5.03, 13.5], [-8.96, 2.26, 15.57], [-10.45, 3.7, 15.57], [-8.96, 5.14, 15.57], [-10.45, 0.82, 15.57], [-10.45, 3.8, 17.64], [-8.96, 5.24, 17.64], [-10.45, 0.92, 17.64], [-8.96, 2.36, 17.64], [-8.96, 5.35, 19.72], [-10.45, 1.02, 19.72], [-8.96, 2.47, 19.72], [-10.45, 3.91, 19.72], [-10.45, 1.13, 21.79], [-8.96, 2.57, 21.79], [-10.45, 4.01, 21.79], [-8.96, 5.45, 21.79], [-8.96, 2.67, 23.86], [-10.45, 4.12, 23.86], [-8.96, 5.56, 23.86], [-10.45, 1.23, 23.86], [-10.45, 4.22, 25.93], [-8.96, 5.66, 25.93], [-10.45, 1.34, 25.93], [-8.96, 2.78, 25.93], [0.0, 0.0, 28.01], [-10.45, 1.44, 28.01], [-11.94, 2.88, 28.01], [-10.45, 4.32, 28.01], [-10.89, 1.47, 52.51], [-0.94, 0.28, 53.2], [-0.94, 4.78, 51.08], [-10.89, 3.34, 50.97], [-10.89, 1.87, 48.98], [-0.94, 0.41, 49.02], [-0.94, 4.77, 47.01], [-10.89, 3.33, 47.01], [-10.89, 1.88, 45.03], [-0.94, 0.44, 45.03], [-0.94, 4.77, 43.04], [-10.89, 3.33, 43.04], [-10.89, 1.88, 41.05], [-0.94, 0.44, 41.05], [-0.94, 4.77, 39.06], [-10.89, 3.33, 39.06], [-10.89, 1.88, 37.07], [-0.94, 0.44, 37.07], [-0.94, 4.76, 35.1], [-10.89, 3.32, 35.08], [-10.91, 1.91, 33.05], [-0.95, 0.46, 33.11], [-0.97, 4.42, 31.52], [-10.93, 3.19, 30.94], [-2.93, 1.47, 52.51], [-4.92, 0.28, 53.2], [-4.92, 4.78, 51.08], [-2.93, 3.34, 50.97], [-2.92, 1.87, 48.98], [-4.92, 0.41, 49.02], [-4.92, 4.77, 47.01], [-2.93, 3.33, 47.01], [-2.93, 1.88, 45.03], [-4.92, 0.44, 45.03], [-4.92, 4.77, 43.04], [-2.93, 3.33, 43.04], [-2.93, 1.88, 41.05], [-4.92, 0.44, 41.05], [-4.92, 4.77, 39.06], [-2.93, 3.33, 39.06], [-2.93, 1.88, 37.07], [-4.92, 0.44, 37.07], [-4.92, 4.76, 35.1], [-2.93, 3.32, 35.06], [-2.93, 1.91, 33.03], [-4.92, 0.47, 33.12], [-4.91, 4.43, 31.52], [-2.94, 3.2, 30.92], [-6.91, 1.47, 52.51], [-8.9, 0.28, 53.2], [-8.9, 4.78, 51.08], [-6.91, 3.34, 50.97], [-6.9, 1.87, 48.98], [-8.9, 0.41, 49.02], [-8.9, 4.77, 47.01], [-6.91, 3.33, 47.01], [-6.91, 1.88, 45.03], [-8.9, 0.44, 45.03], [-8.9, 4.77, 43.04], [-6.91, 3.33, 43.04], [-6.91, 1.88, 41.05], [-8.9, 0.44, 41.05], [-8.9, 4.77, 39.06], [-6.91, 3.33, 39.06], [-6.91, 1.88, 37.07], [-8.9, 0.44, 37.07], [-8.9, 4.77, 35.1], [-6.91, 3.32, 35.07], [-6.89, 1.92, 33.04], [-8.9, 0.47, 33.1], [-8.91, 4.38, 31.55], [-6.89, 3.2, 30.93]], "relaxed_positions_A": [[-5.97, 1.84, 7.28], [-7.46, 3.28, 7.28], [-5.97, 4.72, 7.28], [-7.46, 0.4, 7.28], [-7.46, 3.38, 9.36], [-5.97, 4.83, 9.36], [-7.46, 0.5, 9.36], [-5.97, 1.94, 9.36], [-5.97, 4.93, 11.43], [-7.46, 0.61, 11.43], [-5.97, 2.05, 11.43], [-7.46, 3.49, 11.43], [-7.46, 0.71, 13.5], [-5.97, 2.15, 13.5], [-7.46, 3.59, 13.5], [-5.97, 5.03, 13.5], [-5.97, 2.26, 15.57], [-7.46, 3.7, 15.57], [-5.97, 5.14, 15.57], [-7.46, 0.82, 15.57], [-7.46, 3.8, 17.64], [-5.97, 5.24, 17.64], [-7.46, 0.92, 17.64], [-5.97, 2.36, 17.64], [-5.97, 5.35, 19.72], [-7.46, 1.02, 19.72], [-5.97, 2.47, 19.72], [-7.46, 3.91, 19.72], [-7.46, 1.13, 21.79], [-5.97, 2.57, 21.79], [-7.46, 4.01, 21.79], [-5.97, 5.45, 21.79], [-5.97, 2.67, 23.87], [-7.46, 4.12, 23.82], [-5.97, 5.56, 23.84], [-7.46, 1.23, 23.82], [-7.46, 4.23, 25.9], [-5.96, 5.65, 25.95], [-7.47, 1.35, 25.88], [-5.96, 2.79, 25.92], [-8.96, -0.01, 27.94], [-7.51, 1.42, 27.88], [-8.96, 2.86, 27.94], [-7.47, 4.34, 27.88], [-2.99, 1.84, 7.28], [-4.48, 3.28, 7.28], [-2.99, 4.72, 7.28], [-4.48, 0.4, 7.28], [-4.48, 3.38, 9.36], [-2.99, 4.83, 9.36], [-4.48, 0.5, 9.36], [-2.99, 1.94, 9.36], [-2.99, 4.93, 11.43], [-4.48, 0.61, 11.43], [-2.99, 2.05, 11.43], [-4.48, 3.49, 11.43], [-4.48, 0.71, 13.5], [-2.99, 2.15, 13.5], [-4.48, 3.59, 13.5], [-2.99, 5.03, 13.5], [-2.99, 2.26, 15.57], [-4.48, 3.7, 15.57], [-2.99, 5.14, 15.57], [-4.48, 0.82, 15.57], [-4.48, 3.8, 17.64], [-2.99, 5.24, 17.64], [-4.48, 0.92, 17.64], [-2.99, 2.36, 17.64], [-2.99, 5.35, 19.72], [-4.48, 1.02, 19.72], [-2.99, 2.47, 19.72], [-4.48, 3.91, 19.72], [-4.48, 1.13, 21.79], [-2.99, 2.57, 21.79], [-4.48, 4.01, 21.79], [-2.99, 5.45, 21.79], [-2.99, 2.67, 23.88], [-4.47, 4.12, 23.91], [-2.99, 5.57, 23.86], [-4.47, 1.23, 23.84], [-4.48, 4.23, 25.97], [-2.98, 5.65, 26.02], [-4.47, 1.38, 25.95], [-2.98, 2.81, 25.96], [-6.02, 0.07, 27.9], [-4.5, 1.46, 27.94], [-6.07, 2.84, 28.04], [-4.53, 4.4, 28.29], [0.0, 1.84, 7.28], [-1.49, 3.28, 7.28], [0.0, 4.72, 7.28], [-1.49, 0.4, 7.28], [-1.49, 3.38, 9.36], [0.0, 4.83, 9.36], [-1.49, 0.5, 9.36], [0.0, 1.94, 9.36], [0.0, 4.93, 11.43], [-1.49, 0.61, 11.43], [0.0, 2.05, 11.43], [-1.49, 3.49, 11.43], [-1.49, 0.71, 13.5], [0.0, 2.15, 13.5], [-1.49, 3.59, 13.5], [0.0, 5.03, 13.5], [0.0, 2.26, 15.57], [-1.49, 3.7, 15.57], [0.0, 5.14, 15.57], [-1.49, 0.82, 15.57], [-1.49, 3.8, 17.64], [0.0, 5.24, 17.64], [-1.49, 0.92, 17.64], [0.0, 2.36, 17.64], [0.0, 5.35, 19.72], [-1.49, 1.02, 19.72], [0.0, 2.47, 19.72], [-1.49, 3.91, 19.72], [-1.49, 1.13, 21.79], [0.0, 2.57, 21.79], [-1.49, 4.01, 21.79], [0.0, 5.45, 21.79], [-0.0, 2.67, 23.87], [-1.5, 4.12, 23.91], [-0.0, 5.56, 23.84], [-1.5, 1.23, 23.84], [-1.49, 4.23, 25.96], [-0.01, 5.66, 25.94], [-1.5, 1.38, 25.95], [-0.01, 2.8, 25.92], [-2.98, 0.11, 27.99], [-1.46, 1.46, 27.94], [-2.98, 2.82, 28.11], [-1.42, 4.4, 28.28], [-8.96, 1.84, 7.28], [-10.45, 3.28, 7.28], [-8.96, 4.72, 7.28], [-10.45, 0.4, 7.28], [-10.45, 3.38, 9.36], [-8.96, 4.83, 9.36], [-10.45, 0.5, 9.36], [-8.96, 1.94, 9.36], [-8.96, 4.93, 11.43], [-10.45, 0.61, 11.43], [-8.96, 2.05, 11.43], [-10.45, 3.49, 11.43], [-10.45, 0.71, 13.5], [-8.96, 2.15, 13.5], [-10.45, 3.59, 13.5], [-8.96, 5.03, 13.5], [-8.96, 2.26, 15.57], [-10.45, 3.7, 15.57], [-8.96, 5.14, 15.57], [-10.45, 0.82, 15.57], [-10.45, 3.8, 17.64], [-8.96, 5.24, 17.64], [-10.45, 0.92, 17.64], [-8.96, 2.36, 17.64], [-8.96, 5.35, 19.72], [-10.45, 1.02, 19.72], [-8.96, 2.47, 19.72], [-10.45, 3.91, 19.72], [-10.45, 1.13, 21.79], [-8.96, 2.57, 21.79], [-10.45, 4.01, 21.79], [-8.96, 5.45, 21.79], [-8.96, 2.67, 23.84], [-10.45, 4.12, 23.81], [-8.95, 5.55, 23.84], [-10.45, 1.23, 23.82], [-10.45, 4.23, 25.89], [-8.95, 5.67, 25.89], [-10.44, 1.35, 25.88], [-8.95, 2.78, 25.91], [0.05, 0.08, 27.89], [-10.41, 1.41, 27.87], [-11.84, 2.84, 28.03], [-10.44, 4.34, 27.87], [-10.91, 1.05, 51.69], [-0.96, -0.14, 52.38], [-0.95, 4.36, 50.27], [-10.91, 2.92, 50.15], [-10.9, 1.44, 48.16], [-0.95, -0.02, 48.2], [-0.95, 4.34, 46.2], [-10.91, 2.91, 46.2], [-10.91, 1.46, 44.21], [-0.95, 0.02, 44.21], [-0.95, 4.34, 42.22], [-10.91, 2.91, 42.22], [-10.91, 1.46, 40.23], [-0.95, 0.02, 40.23], [-0.95, 4.34, 38.24], [-10.91, 2.91, 38.24], [-10.91, 1.46, 36.25], [-0.95, 0.02, 36.25], [-0.94, 4.34, 34.24], [-10.91, 2.9, 34.28], [-10.98, 1.47, 32.3], [-0.97, -0.02, 32.2], [-1.13, 4.22, 30.21], [-10.96, 3.02, 30.43], [-2.95, 1.05, 51.69], [-4.94, -0.14, 52.38], [-4.94, 4.36, 50.27], [-2.95, 2.92, 50.15], [-2.94, 1.44, 48.16], [-4.93, -0.02, 48.2], [-4.94, 4.34, 46.2], [-2.95, 2.91, 46.2], [-2.95, 1.46, 44.21], [-4.94, 0.02, 44.21], [-4.94, 4.34, 42.22], [-2.95, 2.91, 42.22], [-2.95, 1.46, 40.23], [-4.94, 0.02, 40.23], [-4.94, 4.34, 38.24], [-2.95, 2.91, 38.24], [-2.95, 1.46, 36.25], [-4.94, 0.02, 36.25], [-4.95, 4.34, 34.25], [-2.94, 2.92, 34.32], [-2.95, 1.34, 32.49], [-4.93, -0.03, 32.21], [-4.79, 4.23, 30.22], [-2.96, 2.77, 30.59], [-6.93, 1.05, 51.69], [-8.92, -0.14, 52.38], [-8.92, 4.36, 50.27], [-6.93, 2.92, 50.15], [-6.92, 1.44, 48.16], [-8.91, -0.02, 48.2], [-8.92, 4.34, 46.2], [-6.93, 2.91, 46.2], [-6.93, 1.46, 44.21], [-8.92, 0.02, 44.21], [-8.92, 4.34, 42.22], [-6.93, 2.91, 42.22], [-6.93, 1.46, 40.23], [-8.92, 0.02, 40.23], [-8.92, 4.34, 38.24], [-6.93, 2.91, 38.24], [-6.93, 1.46, 36.25], [-8.92, 0.02, 36.25], [-8.92, 4.34, 34.26], [-6.93, 2.91, 34.29], [-6.85, 1.46, 32.31], [-8.92, 0.13, 32.33], [-8.91, 4.36, 30.47], [-6.88, 3.0, 30.45]], "largest_force_eV_per_A": 0.075}, "notes_on_the_results": {"warnings": ["The joined cell has next to no gap in r²SCAN, so the offsets depend on how the states there are filled."]}, "run_times": ["structure search with the learned potential PET-MAD and D3 (248 atoms): 362 s on 16 vCPUs (AMD EPYC).", "r²SCAN+rVV10 potentials and edges of a bulk crystal in our DFT code, 2 runs (4 atoms): 5 to 7 s each on 16 vCPUs (AMD EPYC, Intel Xeon).", "HSE06 band edges of a bulk crystal in our DFT code, 2 runs (4 atoms): 9 to 26 s each on 16 vCPUs (AMD EPYC, Intel Xeon).", "r²SCAN+rVV10 relaxation of a slab in our DFT code, 6 runs (248 atoms): 3,687 to 4,144 s each on 60 vCPUs (Intel Xeon).", "r²SCAN+rVV10 single point of a slab in our DFT code, 2 runs (248 atoms): 611 to 684 s each on 60 vCPUs (Intel Xeon).", "r²SCAN+rVV10 relaxation of a slab in our DFT code, 3 runs (72 to 176 atoms): 125 to 876 s each on 16 vCPUs (AMD EPYC, Intel Xeon).", "r²SCAN+rVV10 single point of a slab in our DFT code, 3 runs (72 to 176 atoms): 27 to 182 s each on 16 vCPUs (AMD EPYC, Intel Xeon)."]}